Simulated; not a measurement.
{"material": "Pnma GeS(100) on Cmc2₁ Mg₂PN₃(100)", "family": "junctions of semiconductors and insulators", "design": {"substrate": "Mg2PN3", "film": "GeS", "fit": 1}, "method": "One abrupt interface between two stoichiometric slabs in vacuum, at 0 K, with the film strained to the substrate. Indices are on the axes of each space group's standard setting. Each crystal was relaxed beforehand in r²SCAN+rVV10 in VASP. The learned potential PET-MAD ranked its faces and endings, and with D3 chose the arrangement, and but for magnetic metals and some other magnets set the film's thinning and inner displacements and each slab's far face, which DFT holds as they are. r²SCAN+rVV10 in our DFT code (PAW, 480 eV, dipole correction) relaxed up to 6 Å on each side of the interface, and the same atoms of each slab alone, for up to three pairs of endings. The values are those of the pair with the highest work of separation less the cost of its two cuts, which is the potential's less what the bare slabs gain in DFT. Band edges are those of the unstrained bulk crystals in HSE06, plus any spin–orbit shift from r²SCAN in VASP, lined up by the atoms' potentials in each slab's middle, and followed to the interface along any field there.", "check_against_measurements": {"summary": "The valence offsets were compared with published measurements on 103 pairs, whatever face was measured, and the conduction offsets on 40, many of them derived from measured gaps. They were 0.91 and 0.93 eV off (root mean square). Half of the valence offsets were within 0.38 eV, but 19 missed by over 1 eV, and the worst by 3.9 eV. Sorted afterwards, those with a face that is said to be made neutral by a partly filled plane, or with a warning of a field, did no better than predicting no change, and those with a gap of over 6 eV were about 1.2 eV off. The work and the dipole are unchecked. About a fifth of the library was added after this comparison: most of its magnets, ordered alloys and semimetals, every crystal of over 24 atoms, and those with Pr, Nd or a noble gas.", "properties": {"valence offset": {"bar": "missed, with a mean error in a change of 0.92 eV, against a bar of 0.35 and 1.76 for predicting no change", "least_change_taken_as_resolved": "0.95 eV"}, "conduction offset": {"bar": "missed, with a mean error in a change of 0.70 eV, against a bar of 0.35 and 1.42 for predicting no change", "least_change_taken_as_resolved": "0.95 eV"}}}, "warnings": ["Nothing tests how far the two crystals would react in time, or whether this interface could be grown. Other faces, endings or oxygen contents can give very different values."], "caution": "Some of these results are doubtful; see the notes after them.", "substrate": {"formula": "Mg2PN3", "space_group": "Cmc2_1", "lattice_lengths_A": [9.699, 5.637, 4.687], "face": "(100)", "cells_in_the_ending": 1, "outer_planes_before_relaxing": "Mg₂N₂, P₂N₂ at 1.6 Å, Mg₂N₂ at 3.1 Å", "on_the_relaxed_bare_face": "each element's outermost atom lies at a depth of 0.0 Å for Mg, 0.1 Å for N and 1.5 Å for P", "hse06_gap_eV": 5.15, "r2scan_rvv10_gap_without_spin_orbit_coupling_eV": 4.32, "spin_orbit_coupling_included": false, "bare_ionisation_energy_eV": 4.44, "bare_electron_affinity_eV": -0.71}, "film": {"formula": "GeS", "space_group": "Pnma", "lattice_lengths_A": [10.519, 3.602, 4.409], "face": "(100)", "cells_in_the_ending": 1, "outer_planes_before_relaxing": "GeS, GeS at 2.5 Å", "on_the_relaxed_bare_face": "each element's outermost atom lies at a depth of 0.0 Å for Ge and 0.3 Å for S", "note": "The lattice lengths are the unstrained crystal's, and the bare levels the strained film's.", "hse06_gap_eV": 1.69, "r2scan_rvv10_gap_without_spin_orbit_coupling_eV": 1.3, "spin_orbit_coupling_included": true, "bare_ionisation_energy_eV": 5.15, "bare_electron_affinity_eV": 3.46}, "fit": "5 cells of GeS(100) on 3 of Mg₂PN₃(100), with [011] along [010], in 79.3 Å² and 244 atoms; the film is strained by +0.8% and −1.0% in the plane and +0.1% along its normal", "values": {"valence_offset_eV": 0.93, "conduction_offset_eV": -2.53, "work_of_separation_J_per_m2": 0.91, "shortest_distance_across_A": 2.0, "interface_dipole_eV": 1.64, "alignment": "straddling (type I), with the lower conduction edge in GeS and the higher valence edge in GeS"}, "standard_errors": {}, "definitions": {"valence_offset_eV": "The film's valence edge less the substrate's.", "conduction_offset_eV": "The film's conduction edge less the substrate's.", "work_of_separation_J_per_m2": "The energy to part the interface into two relaxed slabs, with the film still strained.", "shortest_distance_across_A": "The shortest distance between an atom of the substrate and one of the film.", "interface_dipole_eV": "How far joining raises the film's levels against the substrate's, from where a common vacuum level puts them."}, "search": ["the learned potential PET-MAD, with D3's dispersion, relaxed 32 placings, and has a work of separation of 0.91 J/m² for this one", "Mg₂PN₃ ends, before relaxing and in one cell of its face, in Mg₂N₂, P₂N₂ at 1.6 Å, Mg₂N₂ at 3.1 Å", "GeS ends, before relaxing and in one cell of its face, in GeS, GeS at 2.5 Å"], "other_endings": [], "bonding": "shortest distance across 2.00 Å (Ge–N, the film's atom first); contacts within 1.17 times their covalent radii and 0.7 Å of both atoms' shortest: Ge–N 3.8 per nm² at 2.00–2.04 Å, S–Mg 7.6 per nm² at 2.49–2.82 Å, Ge–Mg 1.3 per nm² at 2.97 Å", "structure": {"cell_A": [[0.0, 5.637, 0.0], [-14.06, 0.0, 0.0], [0.0, 0.0, 57.6]], "symbols": "Mg Mg N N P P N N N N Mg Mg Mg Mg N N P P N N N N Mg Mg Mg Mg N N P P N N N N Mg Mg Mg Mg N N P P N N N N Mg Mg Mg Mg N N P P N N N N Mg Mg Mg Mg N N P P N N N N Mg Mg Mg Mg N N P P N N N N Mg Mg Mg Mg N N P P N N N N Mg Mg Mg Mg N N P P N N N N Mg Mg Mg Mg N N P P N N N N Mg Mg Mg Mg N N P P N N N N Mg Mg Mg Mg N N P P N N N N Mg Mg Ge S S Ge Ge S S Ge Ge S S Ge Ge S S Ge Ge S S Ge Ge S S Ge Ge S S Ge Ge S S Ge Ge S S Ge Ge S S Ge Ge S S Ge Ge S S Ge Ge S S Ge Ge S S Ge Ge S S Ge Ge S S Ge Ge S S Ge Ge S S Ge Ge S S Ge Ge S S Ge Ge S S Ge Ge S S Ge Ge S S Ge Ge S S Ge Ge S S Ge", "substrate_atoms": 144, "positions_from_the_learned_potential_A": [[-6.99, 1.9, 6.86], [-4.65, 3.74, 6.86], [-4.9, 1.73, 6.96], [-7.24, 3.91, 6.96], [-6.93, 4.71, 8.33], [-9.27, 0.93, 8.33], [-5.26, 5.02, 8.35], [-7.6, 0.61, 8.35], [-7.26, 3.92, 9.72], [-4.92, 1.71, 9.72], [-4.7, 3.76, 9.95], [-7.04, 1.88, 9.95], [-7.04, 4.7, 11.62], [-4.69, 0.94, 11.62], [-4.92, 4.53, 11.84], [-7.27, 1.11, 11.84], [-6.93, 1.91, 13.21], [-9.27, 3.73, 13.21], [-5.27, 2.2, 13.21], [-7.61, 3.44, 13.21], [-7.27, 1.11, 14.57], [-4.92, 4.53, 14.57], [-4.69, 0.94, 14.79], [-7.04, 4.7, 14.79], [-7.04, 1.88, 16.47], [-4.69, 3.75, 16.47], [-4.92, 1.71, 16.69], [-7.27, 3.93, 16.69], [-6.93, 4.72, 18.06], [-9.27, 0.91, 18.06], [-5.27, 5.02, 18.06], [-7.61, 0.62, 18.06], [-7.27, 3.93, 19.42], [-4.92, 1.71, 19.42], [-4.7, 3.75, 19.62], [-7.04, 1.88, 19.63], [-7.04, 4.71, 21.35], [-4.67, 0.94, 21.3], [-4.94, 4.56, 21.47], [-7.31, 1.13, 21.49], [-6.89, 1.87, 22.87], [-9.26, 3.68, 22.93], [-5.25, 2.23, 22.81], [-7.6, 3.41, 22.99], [-7.07, 1.0, 24.19], [-4.8, 4.59, 24.19], [-4.79, 1.04, 24.48], [-6.81, 4.65, 24.58], [-2.31, 1.9, 6.86], [-14.02, 3.74, 6.86], [-0.22, 1.73, 6.96], [-2.56, 3.91, 6.96], [-2.24, 4.71, 8.33], [-4.58, 0.93, 8.33], [-0.57, 5.02, 8.35], [-2.92, 0.61, 8.35], [-2.58, 3.92, 9.72], [-0.23, 1.71, 9.72], [-0.01, 3.76, 9.95], [-2.35, 1.88, 9.95], [-2.35, 4.7, 11.62], [-0.01, 0.94, 11.62], [-0.24, 4.53, 11.84], [-2.58, 1.11, 11.84], [-2.24, 1.91, 13.21], [-4.59, 3.73, 13.21], [-0.58, 2.2, 13.21], [-2.92, 3.44, 13.21], [-2.58, 1.11, 14.57], [-0.24, 4.53, 14.57], [-0.01, 0.94, 14.79], [-2.35, 4.7, 14.79], [-2.35, 1.88, 16.47], [-0.01, 3.75, 16.47], [-0.24, 1.71, 16.69], [-2.58, 3.93, 16.69], [-2.24, 4.72, 18.06], [-4.59, 0.91, 18.06], [-0.58, 5.02, 18.06], [-2.92, 0.62, 18.06], [-2.58, 3.93, 19.42], [-0.24, 1.71, 19.42], [-0.01, 3.76, 19.65], [-2.35, 1.88, 19.63], [-2.34, 4.71, 21.3], [-0.0, 0.94, 21.33], [-0.22, 4.55, 21.58], [-2.57, 1.09, 21.5], [-2.27, 1.9, 22.87], [-4.57, 3.76, 22.83], [-0.6, 2.19, 22.88], [-2.91, 3.44, 22.82], [-2.58, 1.11, 24.24], [-0.31, 4.49, 24.33], [-0.29, 0.94, 24.52], [-2.63, 4.68, 24.5], [-11.68, 1.9, 6.86], [-9.34, 3.74, 6.86], [-9.59, 1.73, 6.96], [-11.93, 3.91, 6.96], [-11.61, 4.71, 8.33], [-13.96, 0.93, 8.33], [-9.95, 5.02, 8.35], [-12.29, 0.61, 8.35], [-11.95, 3.92, 9.72], [-9.6, 1.71, 9.72], [-9.38, 3.76, 9.95], [-11.73, 1.88, 9.95], [-11.72, 4.7, 11.62], [-9.38, 0.94, 11.62], [-9.61, 4.53, 11.84], [-11.95, 1.11, 11.84], [-11.62, 1.91, 13.21], [-13.96, 3.73, 13.21], [-9.95, 2.2, 13.21], [-12.3, 3.44, 13.21], [-11.95, 1.11, 14.57], [-9.61, 4.53, 14.57], [-9.38, 0.94, 14.79], [-11.72, 4.7, 14.79], [-11.72, 1.88, 16.47], [-9.38, 3.75, 16.47], [-9.61, 1.71, 16.69], [-11.95, 3.93, 16.69], [-11.62, 4.72, 18.06], [-13.96, 0.91, 18.06], [-9.95, 5.02, 18.06], [-12.3, 0.62, 18.06], [-11.95, 3.93, 19.42], [-9.61, 1.71, 19.42], [-9.37, 3.75, 19.64], [-11.71, 1.88, 19.64], [-11.74, 4.67, 21.32], [-9.41, 0.93, 21.38], [-9.62, 4.47, 21.57], [-11.91, 1.1, 21.57], [-11.64, 1.89, 22.95], [-13.99, 3.7, 22.93], [-9.96, 2.15, 23.06], [-12.32, 3.43, 22.93], [-12.19, 1.08, 24.25], [-9.64, 4.55, 24.27], [-9.02, 0.92, 24.79], [-11.72, 4.71, 24.42], [-5.48, 2.05, 50.74], [-7.89, 2.16, 50.43], [-5.09, 1.61, 48.4], [-5.48, 4.88, 48.1], [-6.25, 2.95, 45.38], [-6.64, 0.59, 45.08], [-3.83, 0.03, 43.01], [-6.25, 0.13, 42.71], [-5.55, 2.15, 40.11], [-7.97, 2.26, 39.82], [-5.16, 1.7, 37.74], [-5.55, 4.97, 37.45], [-6.25, 2.95, 34.84], [-6.64, 0.59, 34.55], [-3.83, 0.03, 32.48], [-6.25, 0.13, 32.18], [-5.83, 1.99, 29.6], [-8.04, 2.18, 29.1], [-5.02, 1.37, 26.99], [-5.22, 4.52, 27.04], [-2.66, 4.3, 50.74], [-5.08, 4.42, 50.43], [-2.28, 3.87, 48.4], [-2.67, 1.5, 48.1], [-3.44, 5.2, 45.38], [-3.83, 2.84, 45.08], [-1.02, 2.28, 43.01], [-3.44, 2.39, 42.71], [-2.74, 4.41, 40.11], [-5.16, 4.52, 39.82], [-2.35, 3.95, 37.74], [-2.74, 1.59, 37.45], [-3.44, 5.2, 34.84], [-3.83, 2.84, 34.55], [-1.02, 2.28, 32.48], [-3.44, 2.39, 32.18], [-2.84, 4.54, 29.64], [-5.28, 4.42, 29.39], [-2.78, 4.19, 27.01], [-2.64, 1.6, 26.97], [-11.1, 3.17, 50.74], [-13.52, 3.29, 50.43], [-10.71, 2.74, 48.4], [-11.11, 0.37, 48.1], [-11.87, 4.08, 45.38], [-12.27, 1.72, 45.08], [-9.46, 1.15, 43.01], [-11.87, 1.26, 42.71], [-11.18, 3.28, 40.11], [-13.59, 3.39, 39.82], [-10.78, 2.83, 37.74], [-11.18, 0.46, 37.45], [-11.87, 4.08, 34.84], [-12.27, 1.72, 34.55], [-9.46, 1.15, 32.48], [-11.87, 1.26, 32.18], [-11.44, 3.69, 29.85], [-13.77, 3.57, 29.37], [-11.61, 3.52, 26.62], [-11.55, 1.22, 26.18], [-13.91, 0.92, 50.74], [-2.27, 1.03, 50.43], [-13.53, 0.48, 48.4], [-13.92, 3.75, 48.1], [-0.62, 1.82, 45.38], [-1.02, 5.1, 45.08], [-12.27, 4.54, 43.01], [-0.63, 4.64, 42.71], [-13.99, 1.03, 40.11], [-2.34, 1.13, 39.82], [-13.59, 0.57, 37.74], [-13.99, 3.84, 37.45], [-0.62, 1.82, 34.84], [-1.02, 5.1, 34.55], [-12.27, 4.54, 32.48], [-0.63, 4.64, 32.18], [-0.0, 1.3, 29.72], [-2.44, 1.28, 29.42], [-13.75, 0.65, 26.93], [-0.06, 3.95, 26.3], [-8.29, 5.43, 50.74], [-10.7, 5.54, 50.43], [-7.9, 4.99, 48.4], [-8.3, 2.62, 48.1], [-9.06, 0.7, 45.38], [-9.46, 3.97, 45.08], [-6.64, 3.41, 43.01], [-9.06, 3.52, 42.71], [-8.36, 5.54, 40.11], [-10.78, 0.01, 39.82], [-7.97, 5.08, 37.74], [-8.37, 2.72, 37.45], [-9.06, 0.7, 34.84], [-9.46, 3.97, 34.55], [-6.64, 3.41, 32.48], [-9.06, 3.52, 32.18], [-8.61, 5.55, 29.37], [-10.96, 0.23, 29.28], [-8.27, 5.17, 26.86], [-9.3, 3.43, 25.88]], "relaxed_positions_A": [[-6.99, 1.9, 6.86], [-4.65, 3.74, 6.86], [-4.9, 1.73, 6.96], [-7.24, 3.91, 6.96], [-6.93, 4.71, 8.33], [-9.27, 0.93, 8.33], [-5.26, 5.02, 8.35], [-7.6, 0.61, 8.35], [-7.26, 3.92, 9.72], [-4.92, 1.71, 9.72], [-4.7, 3.76, 9.95], [-7.04, 1.88, 9.95], [-7.04, 4.7, 11.62], [-4.69, 0.94, 11.62], [-4.92, 4.53, 11.84], [-7.27, 1.11, 11.84], [-6.93, 1.91, 13.21], [-9.27, 3.73, 13.21], [-5.27, 2.2, 13.21], [-7.61, 3.44, 13.21], [-7.27, 1.11, 14.57], [-4.92, 4.53, 14.57], [-4.69, 0.94, 14.79], [-7.04, 4.7, 14.79], [-7.04, 1.88, 16.47], [-4.69, 3.75, 16.47], [-4.92, 1.71, 16.69], [-7.27, 3.93, 16.69], [-6.93, 4.72, 18.06], [-9.27, 0.91, 18.06], [-5.27, 5.02, 18.06], [-7.61, 0.62, 18.06], [-7.27, 3.93, 19.42], [-4.92, 1.71, 19.42], [-4.71, 3.75, 19.63], [-7.04, 1.88, 19.63], [-7.04, 4.71, 21.35], [-4.66, 0.93, 21.3], [-4.94, 4.56, 21.49], [-7.31, 1.14, 21.5], [-6.89, 1.87, 22.88], [-9.26, 3.68, 22.94], [-5.24, 2.23, 22.82], [-7.6, 3.41, 22.99], [-7.06, 0.99, 24.19], [-4.79, 4.58, 24.21], [-4.79, 1.04, 24.49], [-6.81, 4.65, 24.55], [-2.31, 1.9, 6.86], [-14.02, 3.74, 6.86], [-0.22, 1.73, 6.96], [-2.56, 3.91, 6.96], [-2.24, 4.71, 8.33], [-4.58, 0.93, 8.33], [-0.57, 5.02, 8.35], [-2.92, 0.61, 8.35], [-2.58, 3.92, 9.72], [-0.23, 1.71, 9.72], [-0.01, 3.76, 9.95], [-2.35, 1.88, 9.95], [-2.35, 4.7, 11.62], [-0.01, 0.94, 11.62], [-0.24, 4.53, 11.84], [-2.58, 1.11, 11.84], [-2.24, 1.91, 13.21], [-4.59, 3.73, 13.21], [-0.58, 2.2, 13.21], [-2.92, 3.44, 13.21], [-2.58, 1.11, 14.57], [-0.24, 4.53, 14.57], [-0.01, 0.94, 14.79], [-2.35, 4.7, 14.79], [-2.35, 1.88, 16.47], [-0.01, 3.75, 16.47], [-0.24, 1.71, 16.69], [-2.58, 3.93, 16.69], [-2.24, 4.72, 18.06], [-4.59, 0.91, 18.06], [-0.58, 5.02, 18.06], [-2.92, 0.62, 18.06], [-2.58, 3.93, 19.42], [-0.24, 1.71, 19.42], [-0.01, 3.76, 19.65], [-2.35, 1.89, 19.63], [-2.34, 4.71, 21.31], [-0.01, 0.95, 21.33], [-0.21, 4.54, 21.59], [-2.56, 1.1, 21.5], [-2.27, 1.9, 22.88], [-4.57, 3.76, 22.84], [-0.59, 2.19, 22.89], [-2.91, 3.44, 22.83], [-2.58, 1.1, 24.24], [-0.33, 4.49, 24.34], [-0.3, 0.94, 24.53], [-2.64, 4.69, 24.5], [-11.68, 1.9, 6.86], [-9.34, 3.74, 6.86], [-9.59, 1.73, 6.96], [-11.93, 3.91, 6.96], [-11.61, 4.71, 8.33], [-13.96, 0.93, 8.33], [-9.95, 5.02, 8.35], [-12.29, 0.61, 8.35], [-11.95, 3.92, 9.72], [-9.6, 1.71, 9.72], [-9.38, 3.76, 9.95], [-11.73, 1.88, 9.95], [-11.72, 4.7, 11.62], [-9.38, 0.94, 11.62], [-9.61, 4.53, 11.84], [-11.95, 1.11, 11.84], [-11.62, 1.91, 13.21], [-13.96, 3.73, 13.21], [-9.95, 2.2, 13.21], [-12.3, 3.44, 13.21], [-11.95, 1.11, 14.57], [-9.61, 4.53, 14.57], [-9.38, 0.94, 14.79], [-11.72, 4.7, 14.79], [-11.72, 1.88, 16.47], [-9.38, 3.75, 16.47], [-9.61, 1.71, 16.69], [-11.95, 3.93, 16.69], [-11.62, 4.72, 18.06], [-13.96, 0.91, 18.06], [-9.95, 5.02, 18.06], [-12.3, 0.62, 18.06], [-11.95, 3.93, 19.42], [-9.61, 1.71, 19.42], [-9.37, 3.75, 19.64], [-11.71, 1.88, 19.65], [-11.75, 4.68, 21.33], [-9.41, 0.93, 21.38], [-9.63, 4.46, 21.58], [-11.91, 1.11, 21.58], [-11.63, 1.89, 22.97], [-13.99, 3.7, 22.94], [-9.96, 2.15, 23.09], [-12.32, 3.43, 22.96], [-12.19, 1.08, 24.27], [-9.61, 4.57, 24.28], [-8.98, 0.93, 24.82], [-11.68, 4.72, 24.42], [-5.48, 1.98, 50.72], [-7.9, 2.1, 50.41], [-5.1, 1.55, 48.38], [-5.49, 4.81, 48.08], [-6.25, 2.88, 45.36], [-6.65, 0.52, 45.06], [-3.84, -0.04, 42.99], [-6.26, 0.07, 42.69], [-5.56, 2.09, 40.09], [-7.98, 2.2, 39.8], [-5.16, 1.63, 37.72], [-5.56, 4.91, 37.43], [-6.25, 2.88, 34.83], [-6.65, 0.52, 34.53], [-3.84, -0.04, 32.46], [-6.26, 0.07, 32.16], [-5.89, 2.02, 29.66], [-8.09, 2.22, 29.15], [-5.04, 1.34, 27.02], [-5.25, 4.54, 27.08], [-2.67, 4.24, 50.72], [-5.09, 4.35, 50.41], [-2.28, 3.8, 48.38], [-2.68, 1.43, 48.08], [-3.44, 5.14, 45.36], [-3.84, 2.78, 45.06], [-1.03, 2.21, 42.99], [-3.44, 2.32, 42.69], [-2.75, 4.34, 40.09], [-5.16, 4.45, 39.8], [-2.35, 3.89, 37.72], [-2.75, 1.52, 37.43], [-3.44, 5.14, 34.83], [-3.84, 2.78, 34.53], [-1.03, 2.21, 32.46], [-3.44, 2.32, 32.16], [-2.83, 4.49, 29.62], [-5.28, 4.41, 29.43], [-2.78, 4.14, 27.04], [-2.67, 1.61, 27.02], [-11.11, 3.11, 50.72], [-13.52, 3.22, 50.41], [-10.72, 2.67, 48.38], [-11.12, 0.3, 48.08], [-11.88, 4.01, 45.36], [-12.28, 1.65, 45.06], [-9.46, 1.09, 42.99], [-11.88, 1.2, 42.69], [-11.18, 3.22, 40.09], [-13.6, 3.32, 39.8], [-10.79, 2.76, 37.72], [-11.19, 0.4, 37.43], [-11.88, 4.01, 34.83], [-12.28, 1.65, 34.53], [-9.46, 1.09, 32.46], [-11.88, 1.2, 32.16], [-11.47, 3.65, 29.96], [-13.78, 3.52, 29.39], [-11.59, 3.56, 26.63], [-11.56, 1.25, 26.18], [-13.92, 0.85, 50.72], [-2.28, 0.97, 50.41], [-13.53, 0.42, 48.38], [-13.93, 3.69, 48.08], [-0.63, 1.76, 45.36], [-1.03, 5.03, 45.06], [-12.27, 4.47, 42.99], [-0.63, 4.58, 42.69], [-13.99, 0.96, 40.09], [-2.35, 1.07, 39.8], [-13.6, 0.5, 37.72], [-14.0, 3.78, 37.43], [-0.63, 1.76, 34.83], [-1.03, 5.03, 34.53], [-12.27, 4.47, 32.46], [-0.63, 4.58, 32.16], [-0.01, 1.25, 29.7], [-2.45, 1.24, 29.44], [-13.76, 0.65, 26.95], [-0.08, 3.97, 26.3], [-8.29, 5.36, 50.72], [-10.71, 5.48, 50.41], [-7.91, 4.93, 48.38], [-8.3, 2.56, 48.08], [-9.07, 0.63, 45.36], [-9.46, 3.91, 45.06], [-6.65, 3.34, 42.99], [-9.07, 3.45, 42.69], [-8.37, 5.47, 40.09], [-10.79, -0.06, 39.8], [-7.98, 5.01, 37.72], [-8.37, 2.65, 37.43], [-9.07, 0.63, 34.83], [-9.46, 3.91, 34.53], [-6.65, 3.34, 32.46], [-9.07, 3.45, 32.16], [-8.63, 5.57, 29.44], [-10.99, 0.19, 29.33], [-8.25, 5.21, 26.91], [-9.3, 3.47, 25.92]], "largest_force_eV_per_A": 0.035}, "notes_on_the_results": {"warnings": ["The joined cell has rearranged, moving an atom of Ge in GeS by 1.6 Å, and another search could end elsewhere."]}, "run_times": ["structure search with the learned potential PET-MAD and D3 (244 atoms): 647 s on 16 vCPUs (AMD EPYC).", "r²SCAN+rVV10 potentials and edges of a bulk crystal in our DFT code, 2 runs (8 to 12 atoms): 6 to 14 s each on 16 vCPUs (Intel Xeon).", "HSE06 band edges of a bulk crystal in our DFT code, 2 runs (8 to 12 atoms): 6 to 14 s each on 16 vCPUs (AMD EPYC).", "r²SCAN+rVV10 relaxation of a slab in our DFT code, 3 runs (100 to 244 atoms): 104 to 1,680 s each on 16 vCPUs (AMD EPYC, Intel Xeon).", "r²SCAN+rVV10 single point of a slab in our DFT code, 3 runs (100 to 244 atoms): 48 to 385 s each on 16 vCPUs (AMD EPYC)."]}